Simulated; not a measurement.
{"property": "segregation of a dopant, solute or vacancy to a planar fault", "host": "AlN", "host_structure": "wurtzite", "fault": "I1 stacking fault on (0 0 0 1)", "guest": "Sn on a site of Al, at a charge of +1", "series": ["Guests on sites of Al at the I1 stacking fault on (0 0 0 1) in wurtzite AlN"], "definition": "A segregation energy is that of the cell with the guest at a site, less that with it at the reference, 13.4 Å from the fault's middle. A negative one means that the fault binds the guest. The cell has a uniform background of opposite charge, and no free carriers. The record is for this charge alone, which needn't be the stable one. The fault is polar: in r²SCAN an electron's potential energy steps by −0.291 eV across it, as the height rises towards the cation face. So a positive guest lies 0.291 eV higher anywhere above the fault, until free carriers screen the step. Its energies are shifted to count from the crystal on the other side, with the repeated cell's own field taken out. Every method takes r²SCAN's step, so they agree more than they otherwise would.", "method": "r²SCAN, with plane waves and PAW, in a fixed periodic cell of 264 sites, in which the faults lie 27 Å apart and the guest 10.8 Å from its images. The learned potential PET-MAD, which knows no charge, relaxed 24 starts, with the guest or its neighbours pushed off each site. r²SCAN relaxed every atom, from each ideal site, shaken and without symmetry. The plane waves faded out smoothly about a cutoff of 510 eV, with Gaussian smearing of 0.01 eV, and energies are taken to zero width. The k-mesh was 2×2×1, shifted off Γ. The DFT code's search for lower electronic states ran on each final structure, and included magnetic ones. HSE06 and PBEsol repeated the main sites as single points on r²SCAN's structures, at 480 and 480 eV. The structures were scaled by 1.002 for PBEsol, which brings the pure host to that functional's own volume. There is no spin–orbit coupling, and no vibration or temperature. Neighbours are listed out to 2.30 Å, or to 1.22 times the nearest one's distance if that is more.", "known_errors": "No segregation energy has been checked against a measurement. Wider or longer cells moved ten guests' energies by 0.003 eV (3%) on average, and at most by 0.019. A search with about three times the starts, and harder shakes, changed one of 32 cases drawn at random by over 0.01 eV: an interstitial H, by 0.08. None of those guests had a lone pair.", "segregation_energy_on_the_site_nearest_the_fault's_middle_eV": {"r2SCAN": 0.0, "HSE06": -0.001, "PBEsol": 0.006}, "agreement": "Every method is within 0.01 of zero.", "lowest_site_near_the_fault": {"height_ang": -3.45, "segregation_energy_eV": {"r2SCAN": -0.001, "HSE06": -0.003, "PBEsol": 0.004}}, "sites": [{"height_ang": -0.96, "segregation_energy_eV": {"r2SCAN": 0.0, "HSE06": -0.001, "PBEsol": 0.006}, "r2SCAN": {"without_the_guest": {"stacking": "cubic", "neighbours_ang": "3 N at 1.889, 1 N at 1.911", "bader_charge_e": 2.5}, "neighbours_ang": "3 N at 2.029, 1 N at 2.055", "move_off_the_site_ang": 0.02, "bader_charge_e": 2.04, "gap_on_a_mesh_that_misses_the_band_edges_eV": 4.41}}, {"height_ang": 1.55, "segregation_energy_eV": {"r2SCAN": 0.143, "HSE06": 0.143, "PBEsol": 0.14}, "r2SCAN": {"without_the_guest": {"stacking": "hexagonal", "neighbours_ang": "3 N at 1.893, 1 N at 1.898", "bader_charge_e": 2.5}, "neighbours_ang": "3 N at 2.034, 1 N at 2.048", "move_off_the_site_ang": 0.04, "bader_charge_e": 2.02, "gap_on_a_mesh_that_misses_the_band_edges_eV": 4.31}}, {"height_ang": -3.45, "segregation_energy_eV": {"r2SCAN": -0.001, "HSE06": -0.003, "PBEsol": 0.004}, "r2SCAN": {"without_the_guest": {"stacking": "hexagonal", "neighbours_ang": "3 N at 1.889, 1 N at 1.899", "bader_charge_e": 2.5}, "neighbours_ang": "3 N at 2.029, 1 N at 2.047", "move_off_the_site_ang": 0.02, "bader_charge_e": 2.05, "gap_on_a_mesh_that_misses_the_band_edges_eV": 4.57}}, {"height_ang": 4.04, "segregation_energy_eV": {"r2SCAN": 0.302}, "r2SCAN": {"without_the_guest": {"stacking": "hexagonal", "neighbours_ang": "3 N at 1.889, 1 N at 1.898", "bader_charge_e": 2.5}, "neighbours_ang": "3 N at 2.028, 1 N at 2.045", "move_off_the_site_ang": 0.02, "bader_charge_e": 2.06, "gap_on_a_mesh_that_misses_the_band_edges_eV": 4.29}}, {"height_ang": 11.52, "segregation_energy_eV": {"r2SCAN": 0.292}, "r2SCAN": {"without_the_guest": {"stacking": "hexagonal", "neighbours_ang": "3 N at 1.889, 1 N at 1.898", "bader_charge_e": 2.5}, "neighbours_ang": "3 N at 2.028, 1 N at 2.046", "move_off_the_site_ang": 0.03, "bader_charge_e": 2.06, "gap_on_a_mesh_that_misses_the_band_edges_eV": 4.43}}, {"height_ang": -13.41, "role": "the reference", "stands_at_eV": 0.0, "r2SCAN": {"without_the_guest": {"stacking": "hexagonal", "neighbours_ang": "3 N at 1.889, 1 N at 1.898", "bader_charge_e": 2.5}, "neighbours_ang": "3 N at 2.029, 1 N at 2.046", "move_off_the_site_ang": 0.03, "bader_charge_e": 2.06, "gap_on_a_mesh_that_misses_the_band_edges_eV": 4.48}}], "clean_fault_r2SCAN": {"energy_mJ_per_m2": 105, "expansion_along_the_normal_ang": 0.036, "volume_for_each_site_ang3": 10.42}, "perfect_crystal_r2SCAN": {"space_group": "P6_3mc (186)", "unstrained_cell_to_which_the_indices_refer": {"a_ang": 3.107, "b_ang": 3.107, "c_ang": 4.979, "alpha": 90.0, "beta": 90.0, "gamma": 120.0}, "bulk_modulus_at_fixed_shape_and_sites_GPa": 211, "unstrained_gap_eV": 4.91}, "structures_r2SCAN": {"about": "The atoms are those nearest the guest, in Å from it, with z along the fault's normal.", "cell_ang": [[9.321, -5.382, 0.0], [0.0, 10.763, 0.0], [-1.554, 0.897, 27.42]], "at_a_height_of_-0.96_ang": ["Sn 0.000 0.000 0.000", "N 0.000 1.928 -0.632", "N -1.670 -0.964 -0.632", "N 1.670 -0.964 -0.632", "N 0.000 0.000 2.055", "N 0.000 0.000 -3.039", "Al 0.000 1.831 -2.549", "Al -1.586 -0.916 -2.549", "Al 1.586 -0.916 -2.549", "Al -1.590 0.918 2.580", "Al 1.590 0.918 2.580", "Al 0.000 -1.836 2.580", "Al 1.589 2.740 0.015", "Al 3.167 0.006 0.015", "Al -1.578 -2.746 0.015", "Al 1.578 -2.746 0.015", "Al -3.167 0.006 0.015", "Al -1.589 2.740 0.015"], "at_the_reference": ["Sn 0.000 0.000 0.000", "N 1.669 0.964 -0.631", "N 0.000 -1.928 -0.631", "N -1.670 0.964 -0.631", "N 0.000 0.000 2.046", "N 0.000 0.000 -3.037", "Al 1.585 0.915 -2.546", "Al 0.000 -1.831 -2.546", "Al -1.586 0.915 -2.546", "Al 1.590 0.918 2.568", "Al 0.000 -1.836 2.568", "Al -1.590 0.918 2.568", "Al 1.581 2.743 0.020", "Al 3.166 -0.002 0.020", "Al -1.585 -2.741 0.020", "Al 1.585 -2.741 0.020", "Al -3.166 -0.002 0.020", "Al -1.581 2.743 0.020"]}, "run_times": ["r²SCAN relaxation of the perfect crystal, in the DFT code (4 atoms): 10 s on 8 vCPUs (AMD EPYC).", "r²SCAN relaxation of a fault, with single points of it and of the perfect crystal, in the DFT code, 2 runs (22 to 38 atoms): 43 to 101 s each on 16 vCPUs (AMD EPYC).", "a search of a guest's sites and forms on the learned potential PET-MAD (264 atoms): 123 s on 16 vCPUs (Intel Xeon).", "r²SCAN runs of the wide cell without a guest, in the DFT code, 2 runs (264 atoms): 33 to 72 s each on 16 vCPUs (AMD EPYC, Intel Xeon).", "r²SCAN relaxation and single point of a guest at one site, in the DFT code, 6 runs (264 atoms): 281 to 657 s each on 16 vCPUs (Intel Xeon, Intel Xeon 6975P-C).", "HSE06 single points on r²SCAN's structures, in the DFT code (264 atoms): 64 s on one H100.", "PBEsol search for the perfect crystal's volume, in the DFT code (4 atoms): 4 s on 8 vCPUs (AMD EPYC).", "PBEsol single points on r²SCAN's structures, in the DFT code, 4 runs (264 atoms): 107 to 297 s each on 16 vCPUs (Intel Xeon, Intel Xeon 6975P-C)."]}